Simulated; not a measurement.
{"subject": "Diffusion of Cu along the Σ3 (111)[1-10] symmetric tilt boundary of Rh (fcc)", "series": ["Solutes and the host's own atoms diffusing along the Σ3 (111)[1-10] symmetric tilt boundary of Rh (fcc), in which the moving element changes", "Diffusion of Cu along grain boundaries of Rh (fcc), in which the boundary changes", "Diffusion of Cu along the Σ3 (111)[1-10] symmetric tilt boundary of metals, in which the host changes"], "method": "Plane-wave PAW r²SCAN, at a cutoff of 450 eV, with no spin–orbit coupling, zero-point energy, tunnelling or entropy. The periodic cell has 144 sites and one defect, 9.3 Å from its images. Its size is fixed, as are the atoms at its second boundary, 13.2 Å away. The perfect crystal's cell has 108 sites, and meshes that are about as dense. A learned potential proposed the defect's forms and the hops between them, some of several atoms at once, within about 4.5 Å of the boundary. An optimiser of ours then relaxed on r²SCAN's forces the forms that might be lowest, and the forms and saddles of the lowest routes, aiming at 0.03 eV/Å, on 6 k-points and with a Gaussian smearing of 0.25 eV. Those runs had no spin. Hops in which atoms pass from site to site in a ring round the cell were left out. Each relaxed hop was traced from end to end, in steps that move no atom by more than about 1 Å, so a short one may have no points but its ends and its top. No frequencies were calculated. Each energy is a single point on 30 k-points, with a search for lower electronic states, extrapolated from a smearing of 0.15 eV. There the program solves a few k-points and interpolates to the rest, and the search's trials take a coarser mesh. The other methods are such single points on r²SCAN's deciding structures, on 30 k-points, scaled to their own volume of Rh: PBEsol (360 eV, lengths × 0.9943) and RPBE (360 eV, lengths × 1.0142). Lengths, charges and moments are r²SCAN's. A route is a chain of hops that carries Cu on without end, at least partly along the named direction, and its migration barrier is its highest point over that defect's lowest form. A guest and its vacancy or extra atom travel together, within about half the cell's width, so routes on which they part are left out. Each activation energy counts from the lowest state in its own cell, so where the boundary binds the mover it can have a higher one than the crystal and still carry more. An activation energy adds the cost of forming that defect from the lowest state of Cu in the same cell, with the host's atoms taken from or given to the perfect crystal.", "known_errors": "In random cases without a gap, a second search, twice as hard and on another potential, changed the easiest direction's value by 0.03 eV on average (2% of the mean value), and by over 0.1 eV in 4 of 32, and the other direction's by 0.02 eV on average (1% of the mean value), and by over 0.1 eV in 3 of 32. In tests, mostly of metals' grain boundaries, a new search in a cell of about twice the area changed the easiest direction's value by 0.15 eV on average (8% of the mean value), and by over 0.1 eV in 7 of 12, and the other direction's by 0.13 eV on average (6% of the mean value), and by over 0.1 eV in 3 of 11. One ordered boundary or interface at 0 K isn't a real one, which is more disordered and has many routes.", "lab_check": "This sort missed its lab check, of activation energies in metals. Differences between guests in one metal were off by 0.41 eV, or 148% of their measured size. Differences between metals' self-diffusion were off by 0.50 eV, or 54% of their measured size. Most guests' measurements are of the triple product, which includes segregation, and were compared with the route's top over the guest in the perfect crystal. The median of three of our higher-energy boundaries stood for a polycrystal. Each was taken in its easiest direction, though a real polycrystal needs the harder ones too.", "clean_boundary": {"method": "r²SCAN", "crystal": "fcc", "sigma": 3, "disorientation_deg": 60.0, "energy_J_m2": 0.133, "excess_volume_A": 0.0, "work_of_separation_J_m2": 4.39, "roomiest_hole_radius_A": 1.9, "roomiest_hole_radius_in_the_bulk_A": 1.9, "repeat_in_coincidence_cells": 1, "found_by": "A search of 3,485 trials on interatomic potentials, ranked by the learned PET-MAD, varied the grains' slide, the boundary's number of atoms and its repeat, at the crystal's composition. r²SCAN relaxed the lowest candidates, and this is the lowest of those that ended soundly, or the simplest that ties with it."}, "in_the_perfect_crystal": [{"defect": "Cu on a site", "searched": {"PET-MAD": {"starts": 5, "forms": 1}, "r²SCAN": {"forms": 1}}, "forms": [{"form": "A", "Cu": {"neighbours_A": {"Rh": [2.68, 2.68, 2.68, 2.68, 2.68, 2.68, 2.68, 2.68, 2.68, 2.68, 2.68, 2.68]}, "next_atom_beyond_those_A": 3.79, "Voronoi_volume_A3": 13.6, "from_the_nearest_Rh_site_A": 0.0, "Bader_charge_e": 0.24}, "over_the_lowest_form_eV": {"r²SCAN": 0.0}}], "lowest_form_over_the_lowest_state_of_Cu_here_eV": {"r²SCAN": 0.0, "PBEsol": 0.0, "RPBE": 0.0}}, {"defect": "Cu in place of Rh, with one Rh vacancy", "searched": {"PET-MAD": {"starts": 20, "forms": 4, "paths": 6}, "r²SCAN": {"forms": 4, "paths": 2}}, "forms": [{"form": "A", "Cu": {"neighbours_A": {"Rh": [2.67, 2.67, 2.68, 2.68, 2.68, 2.68, 2.68, 2.68, 2.69, 2.69, 2.7, 2.7]}, "next_atom_beyond_those_A": 3.79, "Voronoi_volume_A3": 13.6, "from_the_nearest_Rh_site_A": 0.01, "Bader_charge_e": 0.23}, "emptiest_Rh_site_before_it_was_emptied": {"neighbours_A": {"Rh": [2.69, 2.69, 2.69, 2.69, 2.69, 2.69, 2.69, 2.69, 2.69, 2.69, 2.69, 2.69]}, "next_atom_beyond_those_A": 3.8, "Voronoi_volume_A3": 13.7}, "nearest_atom_to_that_site_now_A": 2.64, "Cu_to_that_A": 4.65, "over_the_lowest_form_eV": {"r²SCAN": 0.0}}, {"form": "B", "Cu": {"neighbours_A": {"Rh": [2.67, 2.67, 2.68, 2.68, 2.68, 2.68, 2.68, 2.68, 2.68, 2.68, 2.7, 2.72]}, "next_atom_beyond_those_A": 3.79, "Voronoi_volume_A3": 13.7, "from_the_nearest_Rh_site_A": 0.01, "Bader_charge_e": 0.25}, "emptiest_Rh_site_before_it_was_emptied": {"neighbours_A": {"Rh": [2.69, 2.69, 2.69, 2.69, 2.69, 2.69, 2.69, 2.69, 2.69, 2.69, 2.69, 2.69]}, "next_atom_beyond_those_A": 3.8, "Voronoi_volume_A3": 13.7}, "nearest_atom_to_that_site_now_A": 2.64, "Cu_to_that_A": 5.37, "over_the_lowest_form_eV": {"r²SCAN": 0.02}}, {"form": "C", "Cu": {"neighbours_A": {"Rh": [2.64, 2.64, 2.64, 2.64, 2.67, 2.67, 2.7, 2.7, 2.7, 2.7, 2.73]}, "next_atom_beyond_those_A": 3.72, "Voronoi_volume_A3": 14.6, "from_the_nearest_Rh_site_A": 0.05, "Bader_charge_e": 0.23}, "emptiest_Rh_site_before_it_was_emptied": {"neighbours_A": {"Rh": [2.69, 2.69, 2.69, 2.69, 2.69, 2.69, 2.69, 2.69, 2.69, 2.69, 2.69, 2.69]}, "next_atom_beyond_those_A": 3.8, "Voronoi_volume_A3": 13.7}, "nearest_atom_to_that_site_now_A": 2.64, "Cu_to_that_A": 2.64, "over_the_lowest_form_eV": {"r²SCAN": 0.03}}, {"form": "D", "Cu": {"neighbours_A": {"Rh": [2.67, 2.67, 2.67, 2.67, 2.68, 2.68, 2.68, 2.68, 2.69, 2.69, 2.69, 2.69]}, "next_atom_beyond_those_A": 3.78, "Voronoi_volume_A3": 13.6, "from_the_nearest_Rh_site_A": 0.01, "Bader_charge_e": 0.23}, "emptiest_Rh_site_before_it_was_emptied": {"neighbours_A": {"Rh": [2.69, 2.69, 2.69, 2.69, 2.69, 2.69, 2.69, 2.69, 2.69, 2.69, 2.69, 2.69]}, "next_atom_beyond_those_A": 3.8, "Voronoi_volume_A3": 13.7}, "nearest_atom_to_that_site_now_A": 2.64, "Cu_to_that_A": 3.79, "over_the_lowest_form_eV": {"r²SCAN": 0.09}}], "lowest_form_over_the_lowest_state_of_Cu_here_eV": {"r²SCAN": 1.79, "PBEsol": 2.02, "RPBE": 1.67}, "main_hops": [{"hop": 1, "between_forms": ["C", "C"], "atoms_that_move_A": [["Cu", 2.58]], "Cu_at_the_top": {"neighbours_A": {"Rh": [2.41, 2.41, 2.41, 2.42]}, "next_atom_beyond_those_A": 2.93, "Voronoi_volume_A3": 16.9, "Bader_charge_e": 0.28}, "top_over_its_two_ends_eV": {"r²SCAN": [0.89, 0.89]}, "top_over_the_lowest_form_eV": {"r²SCAN": 0.92}}, {"hop": 2, "between_forms": ["C", "C"], "atoms_that_move_A": [["Rh", 2.62]], "Rh_at_the_top": {"neighbours_A": {"Cu": [2.42], "Rh": [2.43, 2.47, 2.5, 2.83, 2.83, 2.99, 2.99]}, "next_atom_beyond_those_A": 3.45, "Voronoi_volume_A3": 17.1, "Bader_charge_e": 0.04}, "top_over_its_two_ends_eV": {"r²SCAN": [1.63, 1.63]}, "top_over_the_lowest_form_eV": {"r²SCAN": 1.65}}], "lowest_route_in_any_direction": {"hops_in_a_repeat": 4, "repeat_A": 2.69, "highest_hop": 2, "migration_barrier_eV": {"r²SCAN": 1.65, "PBEsol": 1.76, "RPBE": 1.54}}}, {"defect": "Cu as an interstitial, or on a site beside an interstitial Rh atom", "not_calculated": "The learned potential put this defect's forms, and any routes that it found, over 1 eV above another's."}], "at_the_boundary": [{"defect": "Cu on a site", "searched": {"PET-MAD": {"starts": 15, "forms": 3}, "r²SCAN": {"forms": 3}}, "forms": [{"form": "A", "Cu": {"height_A": 0.0, "neighbours_A": {"Rh": [2.68, 2.68, 2.68, 2.68, 2.68, 2.68, 2.68, 2.68, 2.68, 2.68, 2.68, 2.68]}, "next_atom_beyond_those_A": 3.79, "Voronoi_volume_A3": 13.6, "from_the_nearest_Rh_site_A": 0.01, "Bader_charge_e": 0.23}, "over_the_lowest_form_eV": {"r²SCAN": 0.0}}, {"form": "B", "Cu": {"height_A": 2.21, "neighbours_A": {"Rh": [2.67, 2.67, 2.67, 2.68, 2.68, 2.68, 2.68, 2.68, 2.68, 2.69, 2.69, 2.69]}, "next_atom_beyond_those_A": 3.78, "Voronoi_volume_A3": 13.6, "from_the_nearest_Rh_site_A": 0.01, "Bader_charge_e": 0.25}, "over_the_lowest_form_eV": {"r²SCAN": 0.03}}, {"form": "C", "Cu": {"height_A": 4.39, "neighbours_A": {"Rh": [2.68, 2.68, 2.68, 2.68, 2.68, 2.68, 2.68, 2.68, 2.68, 2.68, 2.68, 2.68]}, "next_atom_beyond_those_A": 3.79, "Voronoi_volume_A3": 13.6, "from_the_nearest_Rh_site_A": 0.01, "Bader_charge_e": 0.24}, "over_the_lowest_form_eV": {"r²SCAN": 0.1}}], "lowest_form_over_the_lowest_state_of_Cu_here_eV": {"r²SCAN": 0.0, "PBEsol": 0.0, "RPBE": 0.0}}, {"defect": "Cu in place of Rh, with one Rh vacancy", "searched": {"PET-MAD": {"starts": 59, "forms": 27, "paths": 68}, "r²SCAN": {"forms": 13, "paths": 3, "further_tops_looked_at": 4}}, "forms": [{"form": "A", "Cu": {"height_A": 0.0, "neighbours_A": {"Rh": [2.67, 2.67, 2.67, 2.67, 2.67, 2.67, 2.69, 2.69, 2.69, 2.71, 2.71, 2.72]}, "next_atom_beyond_those_A": 3.79, "Voronoi_volume_A3": 13.7, "from_the_nearest_Rh_site_A": 0.01, "Bader_charge_e": 0.25}, "emptiest_Rh_site_before_it_was_emptied": {"height_A": 0.0, "neighbours_A": {"Rh": [2.69, 2.69, 2.69, 2.69, 2.69, 2.69, 2.69, 2.69, 2.69, 2.69, 2.69, 2.69]}, "next_atom_beyond_those_A": 3.8, "Voronoi_volume_A3": 13.8}, "nearest_atom_to_that_site_now_A": 2.63, "Cu_to_that_A": 5.37, "over_the_lowest_form_eV": {"r²SCAN": 0.0}}, {"form": "B", "Cu": {"height_A": 0.0, "neighbours_A": {"Rh": [2.64, 2.64, 2.64, 2.65, 2.66, 2.67, 2.7, 2.7, 2.7, 2.71, 2.74]}, "next_atom_beyond_those_A": 3.72, "Voronoi_volume_A3": 14.7, "from_the_nearest_Rh_site_A": 0.05, "Bader_charge_e": 0.22}, "emptiest_Rh_site_before_it_was_emptied": {"height_A": 0.0, "neighbours_A": {"Rh": [2.69, 2.69, 2.69, 2.69, 2.69, 2.69, 2.69, 2.69, 2.69, 2.69, 2.69, 2.69]}, "next_atom_beyond_those_A": 3.8, "Voronoi_volume_A3": 13.8}, "nearest_atom_to_that_site_now_A": 2.63, "Cu_to_that_A": 2.63, "over_the_lowest_form_eV": {"r²SCAN": 0.03}}, {"form": "C", "Cu": {"height_A": 2.2, "neighbours_A": {"Rh": [2.67, 2.67, 2.67, 2.67, 2.67, 2.68, 2.68, 2.68, 2.68, 2.69, 2.69, 2.7]}, "next_atom_beyond_those_A": 3.78, "Voronoi_volume_A3": 13.6, "from_the_nearest_Rh_site_A": 0.01, "Bader_charge_e": 0.24}, "emptiest_Rh_site_before_it_was_emptied": {"height_A": 0.0, "neighbours_A": {"Rh": [2.69, 2.69, 2.69, 2.69, 2.69, 2.69, 2.69, 2.69, 2.69, 2.69, 2.69, 2.69]}, "next_atom_beyond_those_A": 3.8, "Voronoi_volume_A3": 13.8}, "nearest_atom_to_that_site_now_A": 2.64, "Cu_to_that_A": 4.66, "over_the_lowest_form_eV": {"r²SCAN": 0.05}}], "lowest_form_over_the_lowest_state_of_Cu_here_eV": {"r²SCAN": 1.6, "PBEsol": 1.85, "RPBE": 1.51}, "main_hops": [{"hop": 1, "between_forms": ["B", "B"], "atoms_that_move_A": [["Cu", 2.58]], "Cu_at_the_top": {"height_A": 0.0, "neighbours_A": {"Rh": [2.35, 2.44, 2.44, 2.46, 2.87, 2.87, 2.88, 2.88]}, "next_atom_beyond_those_A": 3.45, "Voronoi_volume_A3": 16.8, "Bader_charge_e": 0.28}, "top_over_its_two_ends_eV": {"r²SCAN": [0.82, 0.82]}, "top_over_the_lowest_form_eV": {"r²SCAN": 0.85}}, {"hop": 2, "between_forms": ["B", "B"], "atoms_that_move_A": [["Rh", 2.62]], "Rh_at_the_top": {"height_A": 0.0, "neighbours_A": {"Rh": [2.41, 2.44, 2.44, 2.88, 2.88, 2.89, 2.89], "Cu": [2.51]}, "next_atom_beyond_those_A": 3.48, "Voronoi_volume_A3": 17.0, "Bader_charge_e": 0.05}, "top_over_its_two_ends_eV": {"r²SCAN": [1.48, 1.48]}, "top_over_the_lowest_form_eV": {"r²SCAN": 1.51}}], "lowest_route_along_[1-10]": {"hops_in_a_repeat": 4, "repeat_A": {"[1-10]": 2.69, "[11-2]": 0.0}, "highest_hop": 2, "migration_barrier_eV": {"r²SCAN": 1.51, "PBEsol": 1.6, "RPBE": 1.38}}, "lowest_route_along_[11-2]": {"hops_in_a_repeat": 4, "repeat_A": {"[1-10]": 1.35, "[11-2]": 2.33}, "highest_hop": 2, "migration_barrier_eV": {"r²SCAN": 1.51, "PBEsol": 1.6, "RPBE": 1.38}}}, {"defect": "Cu as an interstitial, or on a site beside an interstitial Rh atom", "not_calculated": "The learned potential put this defect's forms, and any routes that it found, over 1 eV above another's."}], "result": {"in the perfect crystal": {"carried_in_r²SCAN_by": "Cu in place of Rh, with one Rh vacancy", "activation_energy_eV": {"r²SCAN": 3.44, "PBEsol": 3.78, "RPBE": 3.21}}, "along [1-10]": {"carried_in_r²SCAN_by": "Cu in place of Rh, with one Rh vacancy", "activation_energy_eV": {"r²SCAN": 3.11, "PBEsol": 3.45, "RPBE": 2.9}}, "along [11-2]": {"carried_in_r²SCAN_by": "Cu in place of Rh, with one Rh vacancy", "activation_energy_eV": {"r²SCAN": 3.11, "PBEsol": 3.45, "RPBE": 2.9}}, "segregation_energy_eV_negative_if_bound": {"r²SCAN": -0.1, "PBEsol": -0.11, "RPBE": -0.09}, "easiest_top_over_the_lowest_state_in_the_perfect_crystal_eV": {"r²SCAN": 3.01, "PBEsol": 3.34, "RPBE": 2.8}, "easiest_direction_less_the_perfect_crystal_eV": {"r²SCAN": -0.33, "PBEsol": -0.33, "RPBE": -0.32}, "agreement": "The methods agree on the sign. In r²SCAN, PBEsol and RPBE the activation energy is lower along the boundary. They span 0.01 eV, or 3% of the largest.", "with_the_segregation_energy_counted": {"about": "That difference plus the segregation energy is the change in the activation energy of the flux of Cu, while it's dilute and in equilibrium with the perfect crystal. A strongly bound one soon fills its sites, and then gains less.", "easiest_direction_less_the_perfect_crystal_eV": {"r²SCAN": -0.43, "PBEsol": -0.44, "RPBE": -0.41}, "agreement": "The methods agree on the sign. In r²SCAN, PBEsol and RPBE that flux has a lower activation energy along the boundary. They span 0.03 eV, or 7% of the largest."}, "log10_rates": {"about": "The common logarithm of (kT/h) exp(−E/kT), per second, with that activation energy as E. The prefactor is assumed, and entropies and correlation are left out, so it may be off by a few powers of ten.", "at_100_C": {"easiest direction": {"r²SCAN": -29.1, "PBEsol": -33.7, "RPBE": -26.3, "spread": 7.4}, "perfect crystal": {"r²SCAN": -33.6, "PBEsol": -38.2, "RPBE": -30.5, "spread": 7.7}}, "at_400_C": {"easiest direction": {"r²SCAN": -10.1, "PBEsol": -12.7, "RPBE": -8.6, "spread": 4.1}, "perfect crystal": {"r²SCAN": -12.6, "PBEsol": -15.2, "RPBE": -10.9, "spread": 4.3}}}}, "structures": {"of": "Cu in place of Rh, with one Rh vacancy, at the boundary, relaxed in r²SCAN", "cell_A": [[8.0623, 4.6548, 0.0], [-8.0623, 4.6548, 0.0], [0.0, 0.0, 26.3366]], "boundary_at_z_A": 13.17, "symbols": "Rh Rh Rh Rh Rh Rh Rh Rh Rh Rh Rh Rh Rh Rh Rh Rh Rh Rh Rh Rh Rh Rh Rh Rh Rh Rh Rh Rh Rh Rh Rh Rh Rh Rh Rh Rh Rh Rh Rh Rh Rh Rh Rh Rh Rh Rh Rh Rh Rh Rh Rh Rh Rh Rh Rh Rh Rh Rh Rh Rh Rh Rh Rh Rh Rh Rh Rh Rh Rh Rh Rh Rh Rh Rh Rh Rh Rh Rh Rh Rh Rh Rh Rh Rh Rh Rh Rh Rh Rh Rh Rh Rh Rh Rh Rh Rh Rh Rh Rh Rh Rh Rh Rh Rh Rh Rh Rh Rh Rh Rh Rh Rh Rh Rh Rh Rh Rh Rh Rh Rh Rh Rh Rh Rh Rh Rh Rh Rh Rh Rh Rh Rh Rh Rh Rh Rh Rh Rh Rh Rh Rh Rh Cu", "lowest_form_A": [[-3.36, 5.82, 0.0], [-2.02, 3.49, 0.0], [-0.67, 5.82, 0.0], [0.67, 8.15, 0.0], [0.67, 3.49, 0.0], [2.02, 5.82, 0.0], [3.36, 8.15, 0.0], [2.02, 1.16, 0.0], [3.36, 3.49, 0.0], [4.7, 5.82, 0.0], [6.05, 3.49, 0.0], [7.39, 5.82, 0.0], [-4.7, 5.04, 2.2], [-2.02, 6.59, 4.4], [-3.36, 5.82, 6.6], [-4.7, 5.04, 8.8], [-2.02, 6.59, 10.99], [-2.02, 6.59, 15.34], [-4.7, 5.04, 17.54], [-3.36, 5.82, 19.74], [-2.02, 6.59, 21.94], [-4.7, 5.04, 24.13], [-3.36, 2.71, 2.21], [-0.68, 4.26, 4.4], [-2.02, 3.49, 6.6], [-3.37, 2.71, 8.8], [-0.67, 4.28, 10.99], [-2.01, 3.49, 13.17], [-0.67, 4.28, 15.35], [-3.37, 2.71, 17.54], [-2.02, 3.49, 19.73], [-0.68, 4.26, 21.94], [-3.36, 2.71, 24.13], [-2.02, 5.04, 2.2], [0.67, 6.59, 4.4], [-0.68, 5.81, 6.59], [-2.02, 5.04, 8.8], [0.69, 6.58, 11.02], [-0.65, 5.81, 13.17], [0.69, 6.58, 15.32], [-2.02, 5.04, 17.54], [-0.68, 5.81, 19.74], [0.67, 6.59, 21.94], [-2.02, 5.04, 24.13], [-0.67, 7.37, 2.21], [2.01, 8.92, 4.4], [0.67, 8.14, 6.6], [-0.67, 7.36, 8.8], [2.02, 8.91, 10.99], [0.68, 8.12, 13.17], [2.02, 8.91, 15.35], [-0.67, 7.36, 17.54], [0.67, 8.14, 19.74], [2.01, 8.92, 21.94], [-0.67, 7.37, 24.13], [-0.67, 2.71, 2.21], [2.01, 4.26, 4.4], [0.67, 3.49, 6.6], [-0.68, 2.71, 8.8], [2.01, 4.29, 11.02], [0.68, 3.51, 13.17], [2.01, 4.29, 15.32], [-0.68, 2.71, 17.54], [0.67, 3.49, 19.74], [2.01, 4.27, 21.94], [-0.67, 2.71, 24.13], [0.67, 5.04, 2.2], [3.36, 6.59, 4.4], [2.01, 5.82, 6.6], [0.67, 5.04, 8.8], [3.33, 6.58, 11.02], [3.33, 6.58, 15.32], [0.67, 5.04, 17.54], [2.01, 5.82, 19.74], [3.36, 6.59, 21.94], [0.67, 5.04, 24.13], [2.01, 7.37, 2.2], [4.7, 8.92, 4.4], [3.35, 8.14, 6.59], [2.01, 7.36, 8.8], [4.7, 8.92, 10.99], [3.33, 8.12, 13.17], [4.7, 8.92, 15.34], [2.01, 7.36, 17.54], [3.35, 8.14, 19.74], [4.7, 8.92, 21.94], [2.01, 7.37, 24.13], [0.67, 0.39, 2.21], [3.36, 1.94, 4.4], [2.01, 1.17, 6.6], [0.67, 0.38, 8.8], [3.35, 1.94, 10.99], [2.0, 1.15, 13.17], [3.35, 1.94, 15.34], [0.67, 0.38, 17.54], [2.01, 1.17, 19.73], [3.36, 1.94, 21.94], [0.67, 0.39, 24.13], [2.01, 2.71, 2.21], [4.7, 4.26, 4.4], [3.36, 3.49, 6.59], [2.01, 2.72, 8.8], [4.68, 4.26, 10.99], [3.35, 3.52, 13.17], [4.68, 4.26, 15.35], [2.01, 2.72, 17.54], [3.36, 3.49, 19.74], [4.7, 4.26, 21.94], [2.01, 2.71, 24.13], [3.36, 5.04, 2.2], [6.04, 6.59, 4.4], [4.7, 5.82, 6.6], [3.35, 5.04, 8.8], [6.03, 6.6, 10.98], [4.67, 5.81, 13.17], [6.03, 6.6, 15.36], [3.35, 5.04, 17.54], [4.7, 5.82, 19.74], [6.04, 6.59, 21.94], [3.36, 5.04, 24.13], [4.7, 2.71, 2.2], [7.39, 4.26, 4.4], [6.05, 3.49, 6.6], [4.7, 2.71, 8.8], [7.38, 4.25, 10.98], [6.04, 3.49, 13.17], [7.39, 4.25, 15.36], [4.7, 2.71, 17.54], [6.05, 3.49, 19.73], [7.39, 4.26, 21.94], [4.7, 2.71, 24.13], [6.04, 5.04, 2.21], [8.73, 6.59, 4.4], [7.39, 5.82, 6.6], [6.04, 5.04, 8.8], [8.74, 6.6, 10.98], [7.38, 5.82, 13.17], [8.74, 6.6, 15.36], [6.04, 5.04, 17.54], [7.39, 5.82, 19.74], [8.73, 6.59, 21.94], [6.04, 5.04, 24.13], [-3.37, 5.82, 13.17]], "top_of_the_easiest_route_A": [[-3.36, 5.82, 0.0], [-2.02, 3.49, 0.0], [-0.67, 5.82, 0.0], [0.67, 8.15, 0.0], [0.67, 3.49, 0.0], [2.02, 5.82, 0.0], [3.36, 8.15, 0.0], [2.02, 1.16, 0.0], [3.36, 3.49, 0.0], [4.7, 5.82, 0.0], [6.05, 3.49, 0.0], [7.39, 5.82, 0.0], [-4.7, 5.04, 2.2], [-2.02, 6.59, 4.39], [-3.36, 5.82, 6.58], [-4.71, 5.04, 8.78], [-2.0, 6.58, 10.98], [-2.0, 6.58, 15.36], [-4.71, 5.04, 17.56], [-3.36, 5.82, 19.76], [-2.02, 6.59, 21.94], [-4.7, 5.04, 24.14], [-3.36, 2.72, 2.2], [-0.68, 4.26, 4.39], [-2.02, 3.49, 6.59], [-3.36, 2.72, 8.79], [-0.69, 4.26, 11.0], [-0.69, 4.26, 15.33], [-3.36, 2.72, 17.55], [-2.02, 3.49, 19.75], [-0.67, 4.26, 21.94], [-3.36, 2.71, 24.14], [-2.02, 5.04, 2.2], [0.67, 6.59, 4.39], [-0.68, 5.82, 6.59], [-2.01, 5.04, 8.78], [0.68, 6.6, 10.99], [-0.7, 5.76, 13.17], [0.68, 6.6, 15.35], [-2.01, 5.04, 17.56], [-0.68, 5.82, 19.75], [0.67, 6.59, 21.94], [-2.02, 5.04, 24.14], [-0.67, 7.37, 2.2], [2.01, 8.92, 4.39], [0.67, 8.14, 6.6], [-0.67, 7.37, 8.79], [2.03, 8.92, 11.0], [0.68, 8.11, 13.17], [2.03, 8.92, 15.33], [-0.67, 7.37, 17.55], [0.67, 8.14, 19.74], [2.01, 8.92, 21.94], [-0.67, 7.37, 24.13], [-0.67, 2.71, 2.2], [2.01, 4.27, 4.4], [0.67, 3.48, 6.6], [-0.68, 2.71, 8.8], [2.01, 4.27, 10.99], [0.64, 3.45, 13.17], [2.01, 4.27, 15.35], [-0.68, 2.71, 17.53], [0.67, 3.48, 19.74], [2.01, 4.27, 21.94], [-0.67, 2.71, 24.13], [0.67, 5.04, 2.2], [3.36, 6.59, 4.4], [2.01, 5.81, 6.6], [0.67, 5.04, 8.8], [3.37, 6.62, 11.04], [2.0, 5.83, 13.17], [3.37, 6.62, 15.3], [0.67, 5.04, 17.54], [2.01, 5.81, 19.73], [3.36, 6.59, 21.94], [0.67, 5.04, 24.13], [2.01, 7.37, 2.2], [4.7, 8.92, 4.39], [3.35, 8.14, 6.59], [2.02, 7.36, 8.8], [4.7, 8.98, 10.91], [4.69, 8.04, 13.17], [4.7, 8.98, 15.42], [2.02, 7.36, 17.53], [3.35, 8.14, 19.75], [4.7, 8.92, 21.95], [2.01, 7.37, 24.13], [0.67, 0.39, 2.2], [3.36, 1.94, 4.39], [2.01, 1.16, 6.59], [0.67, 0.38, 8.8], [3.34, 1.92, 10.98], [2.03, 1.1, 13.17], [3.34, 1.92, 15.36], [0.67, 0.38, 17.54], [2.01, 1.16, 19.75], [3.36, 1.94, 21.94], [0.67, 0.39, 24.13], [2.01, 2.72, 2.2], [4.7, 4.26, 4.4], [3.36, 3.49, 6.6], [2.01, 2.71, 8.79], [4.7, 4.23, 10.96], [3.34, 3.46, 13.17], [4.7, 4.23, 15.38], [2.01, 2.71, 17.55], [3.36, 3.49, 19.74], [4.7, 4.26, 21.94], [2.01, 2.72, 24.13], [3.36, 5.04, 2.21], [6.04, 6.59, 4.4], [4.7, 5.82, 6.6], [3.36, 5.04, 8.8], [6.03, 6.62, 11.04], [4.7, 5.63, 13.17], [6.03, 6.62, 15.3], [3.36, 5.04, 17.54], [4.7, 5.82, 19.74], [6.04, 6.59, 21.94], [3.36, 5.04, 24.13], [4.7, 2.71, 2.2], [7.39, 4.27, 4.4], [6.04, 3.49, 6.6], [4.7, 2.7, 8.78], [7.38, 4.27, 10.99], [6.05, 3.46, 13.17], [7.39, 4.27, 15.35], [4.7, 2.7, 17.55], [6.04, 3.49, 19.74], [7.39, 4.27, 21.94], [4.7, 2.71, 24.13], [6.04, 5.04, 2.21], [8.73, 6.59, 4.39], [7.39, 5.81, 6.6], [6.04, 5.04, 8.8], [8.72, 6.6, 10.99], [7.4, 5.83, 13.17], [8.72, 6.6, 15.35], [6.04, 5.04, 17.54], [7.39, 5.81, 19.73], [8.73, 6.59, 21.94], [6.04, 5.04, 24.13], [-3.36, 5.89, 13.17]]}, "run_times": ["search for forms and paths on the learned potential PET-MAD, 10 runs (107 to 144 atoms): 3 to 1,201 s each on 8 vCPUs (AMD EPYC, Intel Xeon).", "search for forms and paths on the learned potential PET-MAD, 2 runs (143 to 145 atoms): 269 to 1,046 s each on 16 vCPUs (Intel Xeon).", "force constants on the learned potential PET-MAD, from which DFT's optimiser starts, 7 runs (143 to 144 atoms): 62 to 259 s each on 8 vCPUs (AMD EPYC, Intel Xeon).", "r²SCAN relaxations of forms, paths and saddles in the DFT code, 8 runs (143 to 144 atoms): 14 to 68 s each on one H100.", "r²SCAN single point, with a search for lower electronic states, in the DFT code, 15 runs (107 to 144 atoms): 35 to 65 s each on one H100.", "PBEsol stresses of the perfect crystal, for its lattice, in the DFT code (1 atoms): 6 s on 16 vCPUs (AMD EPYC).", "PBEsol single point, with a search for lower electronic states, in the DFT code, 5 runs (143 to 144 atoms): 27 to 33 s each on one H100.", "RPBE stresses of the perfect crystal, for its lattice, in the DFT code (1 atoms): 5 s on 16 vCPUs (AMD EPYC).", "RPBE single point, with a search for lower electronic states, in the DFT code, 5 runs (143 to 144 atoms): 31 to 58 s each on one H100.", "r²SCAN single point, with a search for lower electronic states, in the DFT code, 2 runs (108 to 144 atoms): 39 to 54 s each on one H200.", "PBEsol single point, with a search for lower electronic states, in the DFT code (144 atoms): 29 s on one H200.", "RPBE single point, with a search for lower electronic states, in the DFT code (144 atoms): 31 s on one H200.", "r²SCAN relaxations of forms, paths and saddles in the DFT code, 6 runs (107 to 108 atoms): 240 to 725 s each on 8 vCPUs (AMD EPYC, Intel Xeon).", "PBEsol single point, with a search for lower electronic states, in the DFT code, 5 runs (107 to 108 atoms): 139 to 588 s each on 8 vCPUs (AMD EPYC, AMD EPYC 9755, Intel Xeon).", "RPBE single point, with a search for lower electronic states, in the DFT code, 5 runs (107 to 108 atoms): 259 to 729 s each on 8 vCPUs (AMD EPYC, AMD EPYC 9755, Intel Xeon)."]}